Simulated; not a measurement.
{"material": "Pnma SrTa₂O₆(100) on F-43m GaN(110)", "family": "junctions of semiconductors and insulators", "design": {"substrate": "GaN F-43m", "film": "SrTa2O6", "fit": 1}, "method": "One abrupt interface between two stoichiometric slabs in vacuum, at 0 K, with the film strained to the substrate. Indices are on the axes of each space group's standard setting. Each crystal was relaxed beforehand in r²SCAN+rVV10 in VASP. The learned potential PET-MAD ranked its faces and endings, and with D3 chose the arrangement, and but for magnetic metals and some other magnets set the film's thinning and inner displacements and each slab's far face, which DFT holds as they are. r²SCAN+rVV10 in our DFT code (PAW, 480 eV, dipole correction) relaxed up to 6 Å on each side of the interface, and the same atoms of each slab alone, for up to three pairs of endings. The values are those of the pair with the highest work of separation less the cost of its two cuts, which is the potential's less what the bare slabs gain in DFT. Band edges are those of the unstrained bulk crystals in HSE06, plus any spin–orbit shift from r²SCAN in VASP, lined up by the atoms' potentials in each slab's middle, and followed to the interface along any field there.", "check_against_measurements": {"summary": "The valence offsets were compared with published measurements on 103 pairs, whatever face was measured, and the conduction offsets on 40, many of them derived from measured gaps. They were 0.91 and 0.93 eV off (root mean square). Half of the valence offsets were within 0.38 eV, but 19 missed by over 1 eV, and the worst by 3.9 eV. Sorted afterwards, those with a face that is said to be made neutral by a partly filled plane, or with a warning of a field, did no better than predicting no change, and those with a gap of over 6 eV were about 1.2 eV off. The work and the dipole are unchecked. About a fifth of the library was added after this comparison: most of its magnets, ordered alloys and semimetals, every crystal of over 24 atoms, and those with Pr, Nd or a noble gas.", "properties": {"valence offset": {"bar": "missed, with a mean error in a change of 0.92 eV, against a bar of 0.35 and 1.76 for predicting no change", "least_change_taken_as_resolved": "0.95 eV"}, "conduction offset": {"bar": "missed, with a mean error in a change of 0.70 eV, against a bar of 0.35 and 1.42 for predicting no change", "least_change_taken_as_resolved": "0.95 eV"}}}, "known_limit": "Our DFT code often warns that a k-mesh, which is shifted off Γ, lacks the crystal's symmetry. For 107 bulk crystals with that warning, the HSE06 gaps were within 0.1 eV of VASP's. Its effect on the slabs is untested.", "warnings": ["Only those faces of SrTa₂O₆ that have small cells were tried, so it may have one of lower energy.", "Nothing tests how far the two crystals would react in time, or whether this interface could be grown. Other faces, endings or oxygen contents can give very different values."], "substrate": {"formula": "GaN", "space_group": "F-43m", "lattice_lengths_A": [4.497, 4.497, 4.497], "face": "(110)", "cells_in_the_ending": 1, "outer_planes_before_relaxing": "GaN, GaN at 1.6 Å", "on_the_relaxed_bare_face": "each element's outermost atom lies at a depth of 0.0 Å for N and 0.2 Å for Ga", "hse06_gap_eV": 3.0, "r2scan_rvv10_gap_without_spin_orbit_coupling_eV": 2.14, "spin_orbit_coupling_included": true, "bare_ionisation_energy_eV": 6.66, "bare_electron_affinity_eV": 3.66}, "film": {"formula": "SrTa2O6", "space_group": "Pnma", "lattice_lengths_A": [11.004, 7.622, 5.608], "face": "(100)", "cells_in_the_ending": 1, "outer_planes_before_relaxing": "SrO₂, Ta₂O₂ at 1.3 Å, O₂ at 2.1 Å, O₂ at 2.9 Å", "on_the_relaxed_bare_face": "each element's outermost atom lies at a depth of 0.0 Å for O, 0.4 Å for Sr and 1.6 Å for Ta", "note": "The lattice lengths are the unstrained crystal's, and the bare levels the strained film's.", "hse06_gap_eV": 4.8, "r2scan_rvv10_gap_without_spin_orbit_coupling_eV": 3.81, "spin_orbit_coupling_included": true, "bare_ionisation_energy_eV": 7.94, "bare_electron_affinity_eV": 3.13}, "fit": "1 cell of SrTa₂O₆(100) on 3 of GaN(110), with [001] along [1-1-2], in 42.9 Å² and 144 atoms; the film is strained by +2.2% and −1.8% in the plane and +0.5% along its normal", "values": {"valence_offset_eV": -2.07, "conduction_offset_eV": -0.27, "work_of_separation_J_per_m2": 1.42, "shortest_distance_across_A": 1.86, "interface_dipole_eV": -0.8, "alignment": "staggered (type II), with the lower conduction edge in SrTa₂O₆ and the higher valence edge in GaN"}, "standard_errors": {}, "definitions": {"valence_offset_eV": "The film's valence edge less the substrate's.", "conduction_offset_eV": "The film's conduction edge less the substrate's.", "work_of_separation_J_per_m2": "The energy to part the interface into two relaxed slabs, with the film still strained.", "shortest_distance_across_A": "The shortest distance between an atom of the substrate and one of the film.", "interface_dipole_eV": "How far joining raises the film's levels against the substrate's, from where a common vacuum level puts them."}, "search": ["the learned potential PET-MAD, with D3's dispersion, relaxed 32 placings, and has a work of separation of 1.33 J/m² for this one", "GaN ends, before relaxing and in one cell of its face, in GaN, GaN at 1.6 Å", "SrTa₂O₆ ends, before relaxing and in one cell of its face, in SrO₂, Ta₂O₂ at 1.3 Å, O₂ at 2.1 Å, O₂ at 2.9 Å"], "other_endings": [], "bonding": "shortest distance across 1.86 Å (O–Ga, the film's atom first); contacts within 1.17 times their covalent radii and 0.7 Å of both atoms' shortest: O–Ga 7.0 per nm² at 1.86–2.09 Å, Ta–N 2.3 per nm² at 2.10 Å, Sr–N 2.3 per nm² at 2.45 Å", "structure": {"cell_A": [[3.18, 4.497, 0.0], [-6.359, 4.497, 0.0], [0.0, 0.0, 53.76]], "symbols": "Ga N Ga N Ga N Ga N Ga N Ga N Ga N Ga N Ga N Ga N Ga N Ga N Ga N Ga N Ga N Ga N Ga N Ga N Ga N Ga N Ga N Ga N Ga N Ga N Ga N Ga N Ga N Ga N Ga N Ga N Ga N Ga N Ga N Ga N Ga N Ga N O O Sr O Ta Ta O O O O O O Ta Ta O Sr O O O O Sr O Ta Ta O O O O O O Ta Ta O Sr O O O O Sr O Ta Ta O O O O O O Ta Ta O Sr O O O O Sr O Ta Ta O O O O O O Ta Ta O Sr O O", "substrate_atoms": 72, "positions_from_the_learned_potential_A": [[-1.59, 6.96, 6.91], [-3.18, 3.36, 6.68], [-3.18, 4.51, 8.24], [-1.59, 5.61, 8.28], [-1.59, 6.75, 9.89], [-3.18, 7.88, 9.87], [-3.18, 4.5, 11.46], [-1.59, 5.62, 11.46], [-1.59, 6.74, 13.05], [-3.18, 7.87, 13.05], [-0.0, 4.5, 14.64], [-1.59, 5.62, 14.64], [-1.59, 6.74, 16.23], [-3.18, 3.37, 16.23], [-3.18, 4.5, 17.82], [-1.59, 5.62, 17.82], [-1.59, 6.73, 19.43], [-3.17, 7.86, 19.4], [-3.22, 4.48, 21.01], [-1.61, 5.58, 21.04], [-1.63, 6.66, 22.68], [-3.13, 7.87, 22.58], [-3.36, 4.41, 24.22], [-1.63, 5.34, 24.36], [1.59, 2.47, 6.91], [-3.18, 7.86, 6.68], [0.0, 0.02, 8.24], [-4.77, 5.61, 8.28], [1.59, 2.26, 9.89], [0.0, 3.38, 9.87], [0.0, 0.0, 11.46], [-4.77, 5.62, 11.46], [1.59, 2.25, 13.05], [0.0, 3.37, 13.05], [-3.18, 4.5, 14.64], [-4.77, 5.62, 14.64], [1.59, 2.25, 16.23], [-3.18, 7.87, 16.23], [0.0, 0.0, 17.82], [-4.77, 5.62, 17.82], [1.59, 2.25, 19.4], [0.0, 3.38, 19.4], [-6.34, 4.5, 20.97], [-4.77, 5.64, 20.98], [-4.71, 6.76, 22.6], [0.03, 3.38, 22.55], [0.06, 0.24, 23.96], [-4.72, 5.71, 24.17], [-1.59, 2.47, 6.91], [0.0, 3.36, 6.68], [0.0, 4.51, 8.24], [1.59, 5.61, 8.28], [-1.59, 2.26, 9.89], [-3.18, 3.38, 9.87], [-0.0, 4.5, 11.46], [-1.59, 1.12, 11.46], [-1.59, 2.25, 13.05], [-3.18, 3.37, 13.05], [3.18, 4.5, 14.64], [1.59, 5.62, 14.64], [-1.59, 2.25, 16.23], [-0.0, 3.37, 16.23], [-0.0, 4.5, 17.82], [-1.59, 1.12, 17.82], [-1.59, 2.26, 19.38], [-3.19, 3.37, 19.41], [0.02, 4.52, 20.97], [-1.57, 1.14, 20.93], [-1.6, 2.32, 22.48], [-3.25, 3.33, 22.59], [0.13, 4.6, 24.02], [-1.57, 1.2, 23.95], [-1.46, 5.51, 47.08], [1.97, 3.09, 47.07], [-3.82, 5.29, 46.67], [0.94, 5.29, 45.61], [-0.86, 6.09, 45.49], [2.25, 3.9, 45.49], [-2.62, 6.98, 45.18], [-5.85, 5.19, 45.09], [-3.2, 3.35, 45.08], [1.34, 3.17, 43.98], [-1.16, 4.97, 43.97], [-1.18, 2.25, 43.31], [-2.45, 3.67, 43.31], [0.77, 1.43, 43.3], [-3.83, 5.23, 43.15], [0.65, 4.83, 42.14], [-3.55, 2.69, 42.01], [0.01, 0.15, 42.01], [-1.74, 4.4, 41.48], [1.05, 2.42, 41.48], [-2.76, 6.75, 41.29], [-1.49, 1.82, 40.32], [-2.81, 3.41, 40.18], [0.3, 1.16, 40.19], [-4.15, 4.78, 40.15], [-3.5, 8.44, 39.39], [-0.92, 6.6, 39.39], [0.68, 2.1, 38.57], [-1.91, 3.94, 38.57], [0.62, 4.78, 37.81], [-1.29, 5.66, 37.77], [1.96, 3.41, 37.78], [-3.08, 6.31, 37.64], [-1.18, 2.25, 36.67], [-0.54, 6.92, 36.48], [3.02, 4.4, 36.47], [-1.58, 4.65, 35.95], [1.22, 2.67, 35.96], [-4.12, 4.83, 35.76], [0.96, 5.26, 34.79], [-0.83, 5.91, 34.66], [2.28, 3.67, 34.65], [-2.74, 6.79, 34.62], [-5.97, 4.97, 33.86], [-3.39, 3.13, 33.86], [1.37, 3.14, 33.04], [-1.2, 4.97, 33.04], [-1.15, 2.29, 32.28], [-2.48, 3.66, 32.25], [0.77, 1.41, 32.24], [-3.81, 5.26, 32.11], [0.65, 4.83, 31.14], [-3.55, 2.67, 30.94], [0.01, 0.15, 30.95], [-1.75, 4.44, 30.44], [1.09, 2.42, 30.42], [-2.7, 6.74, 30.2], [-1.41, 1.92, 29.24], [-2.73, 3.43, 29.05], [0.36, 1.13, 29.19], [-4.26, 4.66, 29.11], [2.53, 3.97, 28.44], [-0.58, 6.56, 28.08], [0.69, 1.93, 27.49], [-1.88, 4.23, 27.58], [0.33, 4.32, 26.09], [-1.31, 5.92, 26.36], [1.98, 3.27, 26.83], [-3.08, 6.35, 26.7], [-1.29, 2.24, 26.16], [-3.66, 2.95, 25.59], [-3.34, 8.77, 25.74]], "relaxed_positions_A": [[-1.59, 6.96, 6.91], [-3.18, 3.36, 6.68], [-3.18, 4.51, 8.24], [-1.59, 5.61, 8.28], [-1.59, 6.75, 9.89], [-3.18, 7.88, 9.87], [-3.18, 4.5, 11.46], [-1.59, 5.62, 11.46], [-1.59, 6.74, 13.05], [-3.18, 7.87, 13.05], [0.0, 4.5, 14.64], [-1.59, 5.62, 14.64], [-1.59, 6.74, 16.23], [-3.18, 3.37, 16.23], [-3.18, 4.5, 17.82], [-1.59, 5.62, 17.82], [-1.6, 6.73, 19.43], [-3.17, 7.86, 19.4], [-3.22, 4.48, 21.02], [-1.61, 5.59, 21.05], [-1.62, 6.67, 22.68], [-3.13, 7.87, 22.59], [-3.36, 4.41, 24.24], [-1.64, 5.34, 24.37], [1.59, 2.47, 6.91], [-3.18, 7.86, 6.68], [0.0, 0.02, 8.24], [-4.77, 5.61, 8.28], [1.59, 2.26, 9.89], [0.0, 3.38, 9.87], [0.0, 0.0, 11.46], [-4.77, 5.62, 11.46], [1.59, 2.25, 13.05], [0.0, 3.37, 13.05], [-3.18, 4.5, 14.64], [-4.77, 5.62, 14.64], [1.59, 2.25, 16.23], [-3.18, 7.87, 16.23], [0.0, 0.0, 17.82], [-4.77, 5.62, 17.82], [1.59, 2.25, 19.4], [0.0, 3.38, 19.4], [-6.34, 4.51, 20.97], [-4.77, 5.64, 20.98], [-4.71, 6.76, 22.6], [0.04, 3.38, 22.56], [0.06, 0.24, 23.95], [-4.72, 5.73, 24.19], [-1.59, 2.47, 6.91], [0.0, 3.36, 6.68], [0.0, 4.51, 8.24], [1.59, 5.61, 8.28], [-1.59, 2.26, 9.89], [-3.18, 3.38, 9.87], [0.0, 4.5, 11.46], [-1.59, 1.12, 11.46], [-1.59, 2.25, 13.05], [-3.18, 3.37, 13.05], [3.18, 4.5, 14.64], [1.59, 5.62, 14.64], [-1.59, 2.25, 16.23], [0.0, 3.37, 16.23], [0.0, 4.5, 17.82], [-1.59, 1.12, 17.82], [-1.59, 2.26, 19.38], [-3.19, 3.37, 19.41], [0.03, 4.52, 20.97], [-1.57, 1.14, 20.94], [-1.6, 2.33, 22.49], [-3.25, 3.34, 22.61], [0.13, 4.61, 24.03], [-1.56, 1.21, 23.96], [-1.46, 5.49, 47.08], [1.97, 3.07, 47.07], [-3.81, 5.27, 46.67], [0.94, 5.27, 45.61], [-0.86, 6.07, 45.49], [2.25, 3.88, 45.5], [-2.62, 6.96, 45.19], [-5.85, 5.17, 45.1], [-3.2, 3.33, 45.09], [1.34, 3.15, 43.98], [-1.15, 4.95, 43.97], [-1.18, 2.23, 43.31], [-2.45, 3.65, 43.32], [0.78, 1.4, 43.31], [-3.83, 5.21, 43.16], [0.65, 4.81, 42.14], [-3.55, 2.67, 42.02], [0.02, 0.13, 42.02], [-1.74, 4.38, 41.49], [1.05, 2.4, 41.49], [-2.76, 6.73, 41.29], [-1.48, 1.8, 40.32], [-2.81, 3.39, 40.18], [0.3, 1.14, 40.19], [-4.14, 4.76, 40.16], [-3.5, 8.42, 39.39], [-0.91, 6.58, 39.4], [0.68, 2.08, 38.57], [-1.9, 3.92, 38.58], [0.62, 4.76, 37.81], [-1.29, 5.64, 37.78], [1.96, 3.39, 37.79], [-3.07, 6.29, 37.65], [-1.17, 2.23, 36.67], [-0.54, 6.9, 36.48], [3.03, 4.38, 36.48], [-1.58, 4.63, 35.96], [1.22, 2.65, 35.96], [-4.12, 4.81, 35.76], [0.96, 5.24, 34.79], [-0.83, 5.89, 34.66], [2.28, 3.65, 34.65], [-2.74, 6.77, 34.63], [-5.97, 4.95, 33.87], [-3.39, 3.11, 33.86], [1.38, 3.12, 33.05], [-1.2, 4.95, 33.04], [-1.15, 2.27, 32.28], [-2.48, 3.64, 32.26], [0.77, 1.39, 32.25], [-3.81, 5.24, 32.12], [0.65, 4.81, 31.15], [-3.55, 2.65, 30.95], [0.02, 0.13, 30.95], [-1.74, 4.41, 30.45], [1.07, 2.4, 30.43], [-2.71, 6.71, 30.23], [-1.41, 1.9, 29.22], [-2.73, 3.42, 29.05], [0.36, 1.1, 29.19], [-4.24, 4.66, 29.12], [2.55, 3.94, 28.44], [-0.6, 6.56, 28.1], [0.7, 1.92, 27.51], [-1.87, 4.2, 27.59], [0.35, 4.29, 26.08], [-1.3, 5.9, 26.37], [1.99, 3.24, 26.81], [-3.08, 6.31, 26.68], [-1.27, 2.22, 26.17], [-3.65, 2.94, 25.6], [-3.31, 8.75, 25.74]], "largest_force_eV_per_A": 0.018}, "run_times": ["structure search with the learned potential PET-MAD and D3 (144 atoms): 251 s on 16 vCPUs (AMD EPYC).", "r²SCAN+rVV10 potentials and edges of a bulk crystal in our DFT code, 2 runs (2 to 36 atoms): 6 to 10 s each on 16 vCPUs (AMD EPYC).", "HSE06 band edges of a bulk crystal in our DFT code (2 atoms): 4 s on 16 vCPUs (AMD EPYC).", "HSE06 band edges of a bulk crystal in our DFT code (36 atoms): 20 s on 60 vCPUs (AMD EPYC).", "r²SCAN+rVV10 relaxation of a slab in our DFT code, 3 runs (72 to 144 atoms): 54 to 531 s each on 16 vCPUs (AMD EPYC, Intel Xeon).", "r²SCAN+rVV10 single point of a slab in our DFT code, 3 runs (72 to 144 atoms): 62 to 209 s each on 16 vCPUs (Intel Xeon)."]}